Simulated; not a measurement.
{"formula": "Cs2ZnSiO4", "space_group": "Cmc2_1", "property": "band gap", "method": {"name": "HSE06, without phonons or spin–orbit coupling, but for the values that name the coupling", "program": "dft", "known_error": "In our tests on crystals other than halides to which it gave 4 to 6 eV, HSE06 missed 14 measured band gaps by 0.4 eV on average, nearly always too narrow, and 28 edges of absorption by as much, either way."}, "notes": ["Coordinates of k are in the reciprocal axes of the conventional cell."], "structure": {"cell": {"a": 5.831, "b": 12.522, "c": 8.102}, "sites": [["Cs", "4a", 0, 0.0745, 0], ["Cs", "4a", 0, 0.408, 0.1435], ["Zn", "4a", 0, 0.208, 0.4181], ["Si", "4a", 0, 0.3008, 0.7059], ["O", "4a", 0, 0.1718, 0.6634], ["O", "4a", 0, 0.3552, 0.5197], ["O", "8b", 0.2277, 0.339, 0.8077]], "relaxed_in": "r²SCAN", "starting_structure": "a guess, made by putting other elements into another crystal's structure, and relaxing or resizing it with learned potentials"}, "values": {"band_gap_eV": 5.18, "gap_type": "indirect", "valence_top_at": "zone-boundary point k = (0, 1, 0)", "conduction_bottom_at": "Γ", "least_direct_gap_eV": 5.24, "least_direct_gap_at": "Γ", "band_gap_with_spin_orbit_eV": 5.18}, "ground_state": {"method": "r²SCAN", "program": "dft", "energy_above_hull_meV_per_atom": 0, "band_gap_eV": 4.12, "magnetic_order": "none"}, "notes_on_the_results": {"notes": ["Spin–orbit coupling doesn't change the gap in r²SCAN on this structure, and so is taken not to change HSE06's."]}, "run_times": {"this_property": ["HSE06 single point (16 atoms, 32 k-points): 38 s on 16 vCPUs (Intel Xeon).", "r²SCAN+SOC single point with band energies (16 atoms, 45 k-points, with a search for the band edges over many further k-points): 2.2 min on 16 vCPUs (Intel Xeon).", "Together these used 46 vCPU-minutes.", "Of these, the runs added for a study of the band edges with spin–orbit coupling (methods run: r²SCAN+SOC) used 36 vCPU-minutes.", "A calculation may also rest on runs that weren't added for it."]}}